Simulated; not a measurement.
{"series": "Adsorption of compounds of Ta on a free monolayer of WSe₂", "what_changes": "the ligands", "about": "These values are gathered from the members' own records, and the series may have further members that aren't given here. A pair of members is compared in the methods that have both. The methods disagree on it if two put it in opposite orders, each by more than any stated margin, and it's otherwise too close to tell if one is within that margin. Signs are counted likewise. A percentage is null where the mean size is within the margin. Agreement between methods doesn't show that they're right.", "quantities": [{"quantity": "adsorption energy, in eV", "methods_and_checks": ["Plane-wave PAW DFT, with one adsorbate in a periodic slab's cell. A learned potential proposed the poses, r²SCAN+rVV10 relaxed the best, and the other functionals took its lowest structure, which they relaxed again on metals and left as it was elsewhere, so another form may be lower in them. Each value is for the lowest structure found in which the adsorbate stays whole, counted from the clean slab and the free adsorbate, and is negative for binding. A member that reacted in every start, or in effect in its lowest structure, is missing. Reactions weren't searched for and no barrier was calculated, so a member with no remark on a lower product may be only metastable too. Members can also differ in their cell, as each one's coverage shows, and unlike surfaces in their slab's thickness and in how fully they're ended."], "members": [{"member": "TaCl5", "note": "0.7 per nm²; no bond to the surface; its class is unchecked against measurements", "r²SCAN+rVV10": -0.47, "rev-vdW-DF2": -0.43, "RPBE-D3": -0.58, "HSE06-D3": -0.93, "ωB97M-V": -0.6}, {"member": "Ta(NMe2)5", "note": "0.7 per nm²; no bond to the surface; its class is unchecked against measurements", "r²SCAN+rVV10": -0.79, "rev-vdW-DF2": -0.71, "RPBE-D3": -0.93, "HSE06-D3": -1.22, "ωB97M-V": -0.97}, {"member": "Ta(NtBu)(NEt2)3", "note": "0.7 per nm²; no bond to the surface; its class is unchecked against measurements", "r²SCAN+rVV10": -1.01, "rev-vdW-DF2": -0.92, "RPBE-D3": -1.18, "HSE06-D3": -1.54, "ωB97M-V": -1.24}], "agreement": {"margin": 0.05, "all methods": {"on_each_member's_sign": {"agree": 3, "disagree": 0}, "on_each_pair's_order": {"agree": 3, "disagree": 0}}, "rev-vdW-DF2 against r²SCAN+rVV10": {"on_each_member's_sign": {"agree": 3, "disagree": 0}, "on_each_pair's_order": {"agree": 3, "disagree": 0}, "mean_difference": 0.07, "mean_absolute_difference_as_percent_of_the_mean_size": 9.3, "mean_absolute_difference_in_changes_between_members_as_percent_of_their_mean_size": 9.3}, "RPBE-D3 against r²SCAN+rVV10": {"on_each_member's_sign": {"agree": 3, "disagree": 0}, "on_each_pair's_order": {"agree": 3, "disagree": 0}, "mean_difference": -0.14, "mean_absolute_difference_as_percent_of_the_mean_size": 18.5, "mean_absolute_difference_in_changes_between_members_as_percent_of_their_mean_size": 11.1}, "HSE06-D3 against r²SCAN+rVV10": {"on_each_member's_sign": {"agree": 3, "disagree": 0}, "on_each_pair's_order": {"agree": 3, "disagree": 0}, "mean_difference": -0.473, "mean_absolute_difference_as_percent_of_the_mean_size": 62.6, "mean_absolute_difference_in_changes_between_members_as_percent_of_their_mean_size": 18.5}, "ωB97M-V against r²SCAN+rVV10": {"on_each_member's_sign": {"agree": 3, "disagree": 0}, "on_each_pair's_order": {"agree": 3, "disagree": 0}, "mean_difference": -0.18, "mean_absolute_difference_as_percent_of_the_mean_size": 23.8, "mean_absolute_difference_in_changes_between_members_as_percent_of_their_mean_size": 18.5}}}]}